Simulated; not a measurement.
{"property": "local vibrational modes of a defect", "host": "cubic BN", "formula": "BN", "defect": "C on a site of B paired with a vacancy of B", "symbol": "C_B–v_B", "charge": "0", "space_group_of_the_host": "F-43m", "series": ["Local modes of C on a site of B paired with another defect, in cubic BN", "Local modes of C_B–v_B in cubic BN, by charge", "Local modes of C_B–v_B(0) across hosts"], "method": "Every value is calculated by DFT, and not measured, in the plane-wave PAW program VASP 6.6.1, and is in the meta-GGA r²SCAN unless it's under another method's name. The cell has 96 sites, on the lattice of r²SCAN in our DFT code, with one mean-value k-point, a cutoff of 500 eV and the PAW files B_GW, C_GW_new and N_GW_new. Each run began with a rough one in PBEsol. The form and spin that it starts from were the lowest at this charge in HSE06, in a search of many sites, shapes and spins in our DFT code, on an earlier build, in which this charge is stable for some Fermi levels. That leaves out states whose carrier spreads into the host's bands. Such a search misses a lower form in about 4% of cases. r²SCAN relaxed that start, and moved the light atom (C#1) by ±0.02 Å along three axes. The other force constants began as the perfect supercell's in r²SCAN, with guessed springs for new bonds. Those that a local mode needs were then calculated, by further moves along it, until at least 95% of it lay along calculated moves. That analysis is by our own code. To compare methods, the screened hybrid HSE06 and the GGAs PBEsol and RPBE were each set to relax the defect in that cell, and to move one light atom there along its stiffest axis. All keep that one lattice. Each method's own would change its values. There is no dispersion term, spin–orbit coupling, temperature or zero-point expansion of the lattice.", "lab_check": "For modes of heavier atoms, r²SCAN passed a check against 45 measured lines in semiconductors, with none in an oxide. It found no mode for one. Its harmonic values of the rest were 2.0% off on average and 9% at worst, and its changes between defects in one host were 8% off, with the right sign in 269 of the 270 that were over 3%. HSE06 was about 2% off, and PBEsol and RPBE 3 to 4% too low. Over both H and heavier atoms, 45 isotope shifts were 4.6% off. Most of the measured lines were read in abstracts, reviews and tables, and no mode in a gap of the host's bands was among them.", "known_error": "In 95 defects in oxides, nitrides and other crystals with wide gaps, a cell of about twice this size changed local modes by 0.5% on average and 2.6% at most, but for one that relaxed otherwise. A 2×2×2 k-mesh changed those of about 120 defects by 0.2% on average and 3% at most. Harder PAW files at 950 eV changed 115 defects' modes by 0.5% on average and 7% at most. Moving every atom changed three defects' by at most 0.2%. A mode near a band's edge can count as local in one cell and not in another, and one can be missed if it's weakly localised, above all in a gap, or if it lies mostly on a displaced neighbour. Under 1,000 cm⁻¹ HSE06's values, which come from its forces, are now and then rough. ", "definitions": "A local mode here lies outside the perfect crystal's phonon bands (over 1% above their top, or in a gap and 2.5% clear of them), and has at least 30% of its kinetic energy on the light atoms and their neighbours. The defect's other atoms may have modes of their own, which are given apart, and only where they were calculated and lie over 2% above the bands. The point group is that of the atoms within about 3 Å of the defect, to 0.05 Å. Modes that it makes degenerate are given as one, at their mean, since the cell's shape and its k-points can split them, and can lower the point group too. Wavenumbers are harmonic unless they're called anharmonic, and are for each element's commonest isotope. Whether a mode shows in infrared absorption or Raman scattering isn't calculated. A light atom's force constants and own wavenumbers are with every other atom held, along its three principal axes, and aren't lines of a spectrum. Its quartiles are those of the wavenumbers among which its kinetic energy along that axis is shared once all atoms move. Inside the host's bands these are rough, since they rest mostly on the perfect crystal's force constants, and are no sharp lines. A small v is a vacancy.", "structure_in_r²SCAN": {"shape": "One C lies on a 4-fold site of B, with 4 N at 1.40 to 1.54 Å. A 4-fold site of B is empty, 2.53 Å from the C.", "point_group": "Cs", "atoms_Å": {"C#1": "0.000 0.000 0.000", "N#2": "-0.871 0.781 -0.775", "N#3": "0.911 0.855 0.882", "N#4": "0.911 -0.883 -0.860", "N#5": "-0.828 -0.920 0.916", "N#6": "1.036 2.780 -0.826", "N#7": "-0.903 2.773 -2.782", "N#8": "1.029 0.836 -2.782"}, "largest_force_left_eV/Å": 0.005}, "electrons_in_r²SCAN": {"net_spin_μB": 2, "moments_in_the_atoms'_spheres_μB": {"N#6": 0.49, "N#7": 0.39, "N#8": 0.4}, "least_gap_within_one_spin_at_the_k_point_eV": 0.52, "energies_of_other_net_spins_above_it_unrelaxed_eV": {"0 μB, with every electron paired (opposed spins weren't tried, and may lie lower)": 0.73, "4 μB": 4.8}}, "top_of_the_host's_phonon_bands_in_r²SCAN": "1312 cm⁻¹, from the force constants of a perfect cell of 216 sites. Those lack the long-range field of the longest longitudinal optical waves, which may lie higher, or in a gap. Without that field a gap among the optical bands can also close, and a mode in it then isn't listed.", "local_modes": "In r²SCAN none was found about C#1, whose motion is shared among the host's own modes, or only weakly localised.", "light_atoms_in_r²SCAN": [{"atom": "C#1", "neighbours_Å": {"N#2": 1.403, "N#3": 1.53, "N#4": 1.533, "N#5": 1.539}, "principal_axes": [{"axis": "-0.77 0.44 -0.46", "force_constant_eV/Å²": 45.9, "own_wavenumber_cm⁻¹": 1020, "quartiles_cm⁻¹": [690, 1100, 1260]}, {"axis": "-0.01 0.72 0.70", "force_constant_eV/Å²": 37.4, "own_wavenumber_cm⁻¹": 921, "quartiles_cm⁻¹": [710, 900, 1090]}, {"axis": "0.64 0.54 -0.55", "force_constant_eV/Å²": 31.6, "own_wavenumber_cm⁻¹": 846, "quartiles_cm⁻¹": [670, 850, 960]}]}], "own_wavenumber_of_C#1_along_its_stiffest_axis": {"by_method_cm⁻¹": {"r²SCAN": 1020, "HSE06": 1047, "PBEsol": 977, "RPBE": 981}, "methods'_range_as_%_of_their_mean": 6.9}, "bonds_by_method_Å": {"C#1–N#2": {"r²SCAN": 1.403, "HSE06": 1.405, "PBEsol": 1.409, "RPBE": 1.41}}, "host_crystal": {"primitive_cell_Å": ["1.8049 -1.8049 0.0000", "-1.8049 0.0000 -1.8049", "1.8049 1.8049 0.0000"], "supercell_matrices": {"96 sites": [[2, -2, 0], [4, 3, 3], [-2, 1, 3]]}}, "run_times": ["r²SCAN relaxation, force constants and local modes, in VASP, in the small cell (95 atoms): 645 s on 16 vCPUs (AMD EPYC).", "HSE06 relaxation and displacements, in VASP, in the small cell (95 atoms): 1,010 s on 32 vCPUs (AMD EPYC).", "PBEsol relaxation and displacements, in VASP, in the small cell (95 atoms): 183 s on 16 vCPUs (Intel Xeon).", "RPBE relaxation and displacements, in VASP, in the small cell (95 atoms): 450 s on 16 vCPUs (AMD EPYC).", "r²SCAN single point at another spin, in VASP, in the small cell, 2 runs (95 atoms): 127 to 177 s each on 16 vCPUs (Intel Xeon)."]}